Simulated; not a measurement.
{"formula": "Bi6HfO8(PO4)2", "space_group": "C2", "property": "elastic stiffness", "method": {"name": "r²SCAN, from the stresses under strains of about 1% with the atoms relaxed, at 0 K", "program": "dft", "known_error": "In our tests of r²SCAN on semiconductors and insulators without moments, the bulk modulus was typically 6% from the measured one (167 crystals), and the shear modulus 4%, mostly too high (57)."}, "notes": ["The constants are the independent ones, in Voigt's notation, with x along a and y in the plane of a and b.", "The first three moduli are a polycrystal's, as Hill's means of Reuss's and Voigt's bounds, and they give the sound speeds and the Debye temperature. The hydrostatic bulk modulus is a single crystal's, in the limit of zero pressure. The minimum conductivity is Cahill's estimate of what vibrations alone would carry in the same solid fully disordered, at high temperature, and isn't the crystal's.", "An elastically stable crystal can still have unstable vibrations.", "The values leave out spin–orbit coupling.", "The remaining notes are on the crystal's structure and ground state.", "With spin–orbit coupling a gap in r²SCAN is usually too narrow, so it needn't be nearer the real one than the gap without."], "caution": "Some of these results are doubtful; see the notes after them.", "structure": {"cell": {"a": 15.581, "b": 5.458, "c": 11.429, "beta": 132.78}, "sites": [["Bi", "4c", 0.0089, 0, 0.3503], ["Bi", "4c", 0.1654, 0.4974, 0.6786], ["Bi", "4c", 0.1799, 0.5556, 0.0174], ["Hf", "2a", 0, 0.9827, 0], ["P", "4c", 0.1326, 0.4794, 0.2774], ["O", "2b", 0, 0.2493, 0.5], ["O", "2b", 0, 0.7638, 0.5], ["O", "4c", 0.0507, 0.6972, 0.166], ["O", "4c", 0.0683, 0.2427, 0.172], ["O", "4c", 0.1383, 0.4644, 0.4144], ["O", "4c", 0.1465, 0.7367, 0.8189], ["O", "4c", 0.1474, 0.2304, 0.8142], ["O", "4c", 0.1529, 0.9294, 0.058], ["O", "4c", 0.2486, 0.5017, 0.318]], "relaxed_in": "r²SCAN", "starting_structure": "a guess, made by putting other elements into another crystal's structure, and relaxing or resizing it with learned potentials"}, "values": {"bulk_modulus_GPa": 60.5, "shear_modulus_GPa": 28.3, "young_modulus_GPa": 73.5, "poisson_ratio": 0.3, "elastically_stable": true, "elastic_constants_GPa": {"C11": 86.9, "C12": 24.7, "C13": 45.5, "C22": 159, "C23": 30.0, "C33": 129, "C44": 33.9, "C55": 35.9, "C66": 9.1, "C15": -12.9, "C25": -7.6, "C35": -13.5, "C46": 1.8}, "density_g_per_cm3": 8.15, "hydrostatic_bulk_modulus_GPa": 57.2, "bulk_modulus_bounds_GPa": [57.2, 63.9], "shear_modulus_bounds_GPa": [22.6, 34.1], "universal_anisotropy_index": 2.7, "bulk_over_shear_modulus": 2.14, "young_moduli_along_x_y_z_GPa": [67.8, 149, 102], "linear_compressibilities_along_x_y_z_per_TPa": [8.91, 4.39, 4.2], "longitudinal_sound_speed_km_per_s": 3.47, "transverse_sound_speed_km_per_s": 1.86, "mean_sound_speed_km_per_s": 2.08, "debye_temperature_K": 256, "minimum_lattice_thermal_conductivity_W_per_m_K": 0.68}, "ground_state": {"method": "r²SCAN", "program": "dft", "energy_above_hull_meV_per_atom": 0, "magnetic_order": "none"}, "notes_on_the_results": {"notes": ["The crystal is so anisotropic that its polycrystal's shear modulus, and what follows from that, is only a rough guide.", "The remaining notes are on the crystal's structure and ground state.", "Without spin–orbit coupling, a wide gap in r²SCAN of an oxide of Bi is typically within about 10% of the measured edge of absorption."]}, "run_times": {"this_property": ["r²SCAN relaxation in a fixed cell for the elastic constants, 9 runs (25 atoms, 48 k-points): from 25 s (4 steps) to 88 s (8 steps) on 16 vCPUs (AMD EPYC), summing to 8.6 min."]}}